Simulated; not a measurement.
{"material": "Pnma YCrO₃(001) on Pm-3m SrTiO₃(110)", "family": "junctions of semiconductors and insulators", "design": {"substrate": "SrTiO3", "film": "YCrO3", "fit": 1}, "method": "One abrupt interface between two stoichiometric slabs in vacuum, at 0 K, with the film strained to the substrate. Indices are on the axes of each space group's standard setting. Each crystal was relaxed beforehand in r²SCAN+rVV10 in VASP. The learned potential PET-MAD ranked its faces and endings, and with D3 chose the arrangement, and but for magnetic metals and some other magnets set the film's thinning and inner displacements and each slab's far face, which DFT holds as they are. r²SCAN+rVV10 in our DFT code (PAW, 480 eV, dipole correction) relaxed up to 6 Å on each side of the interface, and the same atoms of each slab alone, for up to three pairs of endings. The values are those of the pair with the highest work of separation less the cost of its two cuts, which is the potential's less what the bare slabs gain in DFT. Band edges are those of the unstrained bulk crystals in HSE06, plus any spin–orbit shift from r²SCAN in VASP, lined up by the atoms' potentials in each slab's middle, and followed to the interface along any field there.", "check_against_measurements": {"summary": "The valence offsets were compared with published measurements on 103 pairs, whatever face was measured, and the conduction offsets on 40, many of them derived from measured gaps. They were 0.91 and 0.93 eV off (root mean square). Half of the valence offsets were within 0.38 eV, but 19 missed by over 1 eV, and the worst by 3.9 eV. Sorted afterwards, those with a face that is said to be made neutral by a partly filled plane, or with a warning of a field, did no better than predicting no change, and those with a gap of over 6 eV were about 1.2 eV off. The work and the dipole are unchecked. About a fifth of the library was added after this comparison: most of its magnets, ordered alloys and semimetals, every crystal of over 24 atoms, and those with Pr, Nd or a noble gas.", "properties": {"valence offset": {"bar": "missed, with a mean error in a change of 0.92 eV, against a bar of 0.35 and 1.76 for predicting no change", "least_change_taken_as_resolved": "0.95 eV"}, "conduction offset": {"bar": "missed, with a mean error in a change of 0.70 eV, against a bar of 0.35 and 1.42 for predicting no change", "least_change_taken_as_resolved": "0.95 eV"}}}, "warnings": ["HSE06 can miss a magnet's gap by over 1 eV. It makes those of iron(III)'s and chromium(III)'s oxides too wide, and those of manganese(II)'s compounds too narrow.", "Nothing tests how far the two crystals would react in time, or whether this interface could be grown. Other faces, endings or oxygen contents can give very different values."], "caution": "Some of these results are doubtful; see the notes after them.", "substrate": {"formula": "SrTiO3", "space_group": "Pm-3m", "lattice_lengths_A": [3.902, 3.902, 3.902], "face": "(110)", "cells_in_the_ending": 1, "outer_planes_before_relaxing": "O, SrTiO at 1.4 Å, O₂ at 2.8 Å (the cut goes through a plane of O₂, and leaves it partly filled, with O)", "on_the_relaxed_bare_face": "each element's outermost atom lies at a depth of 0.0 Å for O, 1.0 Å for Ti and 1.0 Å for Sr", "hse06_gap_eV": 3.34, "r2scan_rvv10_gap_without_spin_orbit_coupling_eV": 2.27, "spin_orbit_coupling_included": true, "bare_ionisation_energy_eV": 7.16, "bare_electron_affinity_eV": 3.83}, "film": {"formula": "YCrO3", "space_group": "Pnma", "lattice_lengths_A": [5.527, 7.524, 5.227], "face": "(001)", "cells_in_the_ending": 1, "outer_planes_before_relaxing": "O₂, O at 0.5 Å, Y₂Cr₂ at 1.0 Å, O at 1.6 Å", "on_the_relaxed_bare_face": "each element's outermost atom lies at a depth of 0.0 Å for O, 0.7 Å for Y and 0.9 Å for Cr", "space_group_note": "The group is that without the spins. The cell was relaxed in a magnetic order of lower symmetry.", "note": "The lattice lengths are the unstrained crystal's, and the bare levels the strained film's.", "hse06_gap_eV": 4.43, "r2scan_rvv10_gap_without_spin_orbit_coupling_eV": 2.53, "spin_orbit_coupling_included": false, "bare_ionisation_energy_eV": 6.04, "bare_electron_affinity_eV": 1.61}, "fit": "1 cell of YCrO₃(001) on 2 of SrTiO₃(110), with [100] along [1-10], in 43.1 Å² and 140 atoms; the film is strained by +3.7% and −0.2% in the plane and −1.5% along its normal", "values": {"valence_offset_eV": 0.96, "conduction_offset_eV": 2.05, "work_of_separation_J_per_m2": 3.3, "shortest_distance_across_A": 1.9, "interface_dipole_eV": -0.17, "alignment": "staggered (type II), with the lower conduction edge in SrTiO₃ and the higher valence edge in YCrO₃"}, "standard_errors": {}, "definitions": {"valence_offset_eV": "The film's valence edge less the substrate's.", "conduction_offset_eV": "The film's conduction edge less the substrate's.", "work_of_separation_J_per_m2": "The energy to part the interface into two relaxed slabs, with the film still strained.", "shortest_distance_across_A": "The shortest distance between an atom of the substrate and one of the film.", "interface_dipole_eV": "How far joining raises the film's levels against the substrate's, from where a common vacuum level puts them."}, "search": ["the learned potential PET-MAD, with D3's dispersion, relaxed 32 placings, and has a work of separation of 3.14 J/m² for this one", "SrTiO₃ ends, before relaxing and in one cell of its face, in O, SrTiO at 1.4 Å, O₂ at 2.8 Å (the cut goes through a plane of O₂, and leaves it partly filled, with O)", "YCrO₃ ends, before relaxing and in one cell of its face, in O₂, O at 0.5 Å, Y₂Cr₂ at 1.0 Å, O at 1.6 Å", "the potential has no spin, and was given Ga in place of Cr"], "other_endings": [], "bonding": "shortest distance across 1.90 Å (O–Ti, the film's atom first); contacts within 1.17 times their covalent radii and 0.7 Å of both atoms' shortest: O–Ti 4.6 per nm² at 1.90 Å, Cr–O 4.6 per nm² at 2.01 Å, Y–O 13.9 per nm² at 2.38–2.82 Å, O–Sr 7.0 per nm² at 2.41–2.47 Å", "magnetism": ["bulk YCrO₃ is antiferromagnetic, with 2.8 µB on Cr, which came lowest from 4 collinear starts in VASP's r²SCAN before it was relaxed, by 7 meV for each magnetic atom; longer and non-collinear orders weren't tried, and the real crystal's may differ", "in our DFT code's spheres, which differ from VASP's, its magnetic atoms nearest the interface have 2.3 µB on Cr, against 2.2 µB on Cr at the bare face; inside the slab they have 2.3 µB on Cr", "YCrO₃'s cells are counted as magnetic ones, and its slab's moments needn't cancel", "YCrO₃'s edges leave out spin–orbit coupling", "with spins started as in the bulk, the joined cell has 0.0 µB, and its parts 0.0"], "moments_of_the_structures_atoms_bohr_magnetons": [0.0, -0.0, -0.0, 0.0, 0.0, 0.0, -0.0, -0.0, 0.0, -0.0, -0.0, -0.0, -0.0, 0.0, -0.0, -0.0, -0.0, -0.0, 0.0, -0.0, -0.0, -0.0, -0.0, 0.0, -0.0, -0.0, 0.0, -0.0, -0.0, 0.0, -0.0, 0.0, -0.02, -0.0, -0.01, 0.0, -0.0, -0.0, 0.0, 0.0, 0.0, -0.0, 0.0, 0.0, 0.0, 0.0, -0.0, 0.0, 0.0, 0.0, 0.0, 0.0, 0.0, 0.0, 0.0, 0.0, 0.0, 0.0, 0.0, 0.0, 0.0, 0.0, 0.0, 0.0, -0.0, 0.0, -0.0, 0.02, 0.0, 0.01, -0.04, 0.04, -0.0, 0.0, 2.26, -2.26, -0.0, 0.0, -0.0, 0.0, 0.01, -0.01, 0.0, 0.0, -2.31, 2.32, 0.0, 0.0, 0.0, -0.0, -0.0, 0.0, 0.0, -0.0, 2.34, -2.34, 0.0, -0.0, 0.0, -0.0, -0.0, 0.0, 0.0, 0.0, -2.34, 2.34, 0.0, 0.0, -0.0, 0.0, 0.0, -0.0, -0.0, -0.0, 2.34, -2.34, -0.0, 0.0, 0.0, -0.0, 0.0, -0.0, 0.0, -0.0, -2.33, 2.33, 0.0, -0.0, 0.0, -0.0, 0.0, -0.0, 0.0, -0.0, 2.32, -2.32, -0.0, -0.0, -0.01, 0.01], "structure": {"cell_A": [[0.0, 5.518, 0.0], [-7.804, 0.0, 0.0], [0.0, 0.0, 50.4]], "symbols": "O Sr Ti O O O Sr Ti O O O Sr Ti O O O Sr Ti O O O Sr Ti O O O Sr Ti O O O Sr Ti O O O Sr Ti O O O Sr Ti O O O Sr Ti O O O Sr Ti O O O Sr Ti O O O Sr Ti O O O Sr Ti O O O O O Y Cr Cr Y O O O O O O Y Cr Cr Y O O O O O O Y Cr Cr Y O O O O O O Y Cr Cr Y O O O O O O Y Cr Cr Y O O O O O O Y Cr Cr Y O O O O O O Y Cr Cr Y O O O", "substrate_atoms": 70, "positions_from_the_learned_potential_A": [[-1.95, 4.44, 6.9], [-3.9, 0.07, 7.98], [-1.95, 3.03, 7.93], [-3.9, 2.6, 7.8], [-1.95, 1.2, 9.22], [-1.95, 3.96, 9.48], [-3.9, 2.79, 10.75], [-1.95, 0.07, 10.7], [-3.9, 5.5, 10.71], [-1.95, 4.14, 12.1], [-1.95, 1.38, 12.1], [-3.9, 0.0, 13.48], [-1.95, 2.76, 13.48], [-3.9, 2.76, 13.48], [-1.95, 1.38, 14.86], [-1.95, 4.14, 14.86], [-3.9, 2.76, 16.23], [-1.95, 0.0, 16.23], [-3.9, 0.0, 16.23], [-1.95, 4.14, 17.61], [-1.95, 1.38, 17.61], [-3.9, 0.0, 18.99], [-1.95, 2.76, 18.99], [-3.9, 2.76, 18.99], [-1.91, 1.34, 20.34], [-1.91, 4.1, 20.42], [-3.91, 2.79, 21.71], [-1.99, 0.01, 21.75], [-3.9, 5.5, 21.62], [-2.09, 4.22, 23.23], [-2.12, 1.48, 23.05], [-3.91, 0.09, 24.43], [-1.94, 2.74, 24.54], [-3.9, 2.77, 24.91], [-1.65, 3.91, 26.1], [-5.85, 4.44, 6.9], [-7.8, 0.07, 7.98], [-5.85, 3.03, 7.93], [-7.8, 2.6, 7.8], [-5.85, 1.2, 9.22], [-5.85, 3.96, 9.48], [-7.8, 2.79, 10.75], [-5.85, 0.07, 10.7], [-7.8, 5.5, 10.71], [-5.85, 4.14, 12.1], [-5.85, 1.38, 12.1], [0.0, 0.0, 13.48], [-5.85, 2.76, 13.48], [0.0, 2.76, 13.48], [-5.85, 1.38, 14.86], [-5.85, 4.14, 14.86], [0.0, 2.76, 16.23], [-5.85, 0.0, 16.23], [0.0, 0.0, 16.23], [-5.85, 4.14, 17.61], [-5.85, 1.38, 17.61], [0.0, 0.0, 18.99], [-5.85, 2.76, 18.99], [0.0, 2.76, 18.99], [-5.89, 1.34, 20.34], [-5.9, 4.1, 20.42], [-0.01, 2.74, 21.71], [-5.85, 0.01, 21.76], [-7.8, 0.01, 21.87], [-5.71, 4.22, 23.23], [-5.68, 1.48, 23.05], [-0.01, 5.38, 24.45], [-5.89, 2.73, 24.53], [-7.8, 2.8, 24.26], [-6.15, 3.9, 26.1], [-2.15, 1.83, 43.5], [-5.67, 1.83, 43.5], [-0.01, 0.19, 42.99], [-3.91, 2.92, 42.77], [-5.88, 0.19, 42.58], [-1.94, 0.19, 42.59], [-0.01, 2.43, 42.69], [-3.91, 5.24, 42.37], [-1.56, 3.93, 41.71], [-6.27, 3.93, 41.7], [-1.59, 1.12, 40.95], [-6.24, 1.13, 40.95], [-3.91, 2.58, 40.63], [-0.01, 5.19, 40.25], [-5.87, 2.82, 40.08], [-1.95, 2.82, 40.08], [-3.91, 0.4, 39.97], [-0.01, 3.02, 39.55], [-2.42, 4.45, 39.07], [-5.4, 4.45, 39.07], [-2.41, 1.71, 38.49], [-5.44, 1.72, 38.48], [-0.01, 0.23, 38.03], [-3.91, 3.17, 37.61], [-5.86, 0.04, 37.49], [-1.96, 0.04, 37.49], [-0.0, 2.43, 37.38], [-3.91, 5.37, 36.95], [-1.51, 3.89, 36.5], [-6.29, 3.89, 36.5], [-1.51, 1.13, 35.91], [-6.28, 1.13, 35.91], [-3.91, 2.61, 35.46], [-0.01, 5.19, 35.03], [-5.86, 2.8, 34.92], [-1.96, 2.8, 34.92], [-3.91, 0.42, 34.81], [-0.01, 2.99, 34.38], [-2.41, 4.47, 33.93], [-5.44, 4.47, 33.93], [-2.41, 1.71, 33.34], [-5.44, 1.72, 33.34], [-0.01, 0.23, 32.89], [-3.91, 3.17, 32.46], [-5.86, 0.04, 32.35], [-1.96, 0.04, 32.35], [-0.0, 2.43, 32.23], [-3.91, 5.37, 31.81], [-1.51, 3.89, 31.35], [-6.3, 3.9, 31.35], [-1.51, 1.14, 30.78], [-6.31, 1.13, 30.78], [-3.91, 2.61, 30.31], [-0.01, 5.19, 29.87], [-5.86, 2.8, 29.78], [-1.96, 2.8, 29.78], [-3.91, 0.41, 29.61], [-0.01, 2.99, 29.21], [-2.35, 4.46, 28.77], [-5.46, 4.46, 28.77], [-2.39, 1.73, 28.21], [-5.43, 1.73, 28.21], [-0.0, 0.25, 27.68], [-3.91, 3.16, 27.26], [-5.85, 0.05, 27.2], [-1.96, 0.06, 27.2], [-0.0, 2.49, 27.05], [-3.9, 5.38, 26.83], [-1.63, 1.24, 25.7], [-6.17, 1.24, 25.69]], "relaxed_positions_A": [[-1.95, 4.44, 6.9], [-3.9, 0.07, 7.98], [-1.95, 3.03, 7.93], [-3.9, 2.6, 7.8], [-1.95, 1.2, 9.22], [-1.95, 3.96, 9.48], [-3.9, 2.79, 10.75], [-1.95, 0.07, 10.7], [-3.9, 5.5, 10.71], [-1.95, 4.14, 12.1], [-1.95, 1.38, 12.1], [-3.9, 0.0, 13.48], [-1.95, 2.76, 13.48], [-3.9, 2.76, 13.48], [-1.95, 1.38, 14.86], [-1.95, 4.14, 14.86], [-3.9, 2.76, 16.23], [-1.95, 0.0, 16.23], [-3.9, 0.0, 16.23], [-1.95, 4.14, 17.61], [-1.95, 1.38, 17.61], [-3.9, 0.0, 18.99], [-1.95, 2.76, 18.99], [-3.9, 2.76, 18.99], [-1.91, 1.35, 20.34], [-1.91, 4.11, 20.41], [-3.91, 2.8, 21.71], [-1.99, 0.01, 21.76], [-3.9, 5.5, 21.62], [-2.09, 4.22, 23.23], [-2.12, 1.48, 23.05], [-3.91, 0.09, 24.43], [-1.93, 2.73, 24.55], [-3.9, 2.77, 24.91], [-1.66, 3.91, 26.1], [-5.85, 4.44, 6.9], [-7.8, 0.07, 7.98], [-5.85, 3.03, 7.93], [-7.8, 2.6, 7.8], [-5.85, 1.2, 9.22], [-5.85, 3.96, 9.48], [-7.8, 2.79, 10.75], [-5.85, 0.07, 10.7], [-7.8, 5.5, 10.71], [-5.85, 4.14, 12.1], [-5.85, 1.38, 12.1], [0.0, 0.0, 13.48], [-5.85, 2.76, 13.48], [0.0, 2.76, 13.48], [-5.85, 1.38, 14.86], [-5.85, 4.14, 14.86], [0.0, 2.76, 16.23], [-5.85, 0.0, 16.23], [0.0, 0.0, 16.23], [-5.85, 4.14, 17.61], [-5.85, 1.38, 17.61], [0.0, 0.0, 18.99], [-5.85, 2.76, 18.99], [0.0, 2.76, 18.99], [-5.89, 1.35, 20.34], [-5.9, 4.11, 20.41], [-0.01, 2.74, 21.71], [-5.84, 0.01, 21.76], [-7.8, 0.01, 21.87], [-5.71, 4.22, 23.23], [-5.68, 1.48, 23.05], [-0.01, 5.39, 24.45], [-5.89, 2.73, 24.54], [-7.8, 2.8, 24.26], [-6.15, 3.9, 26.1], [-2.15, 1.82, 43.49], [-5.67, 1.82, 43.49], [-0.01, 0.18, 42.98], [-3.91, 2.91, 42.75], [-5.88, 0.18, 42.57], [-1.94, 0.18, 42.57], [-0.01, 2.42, 42.67], [-3.91, 5.23, 42.36], [-1.56, 3.92, 41.69], [-6.27, 3.92, 41.69], [-1.59, 1.12, 40.93], [-6.24, 1.12, 40.93], [-3.91, 2.57, 40.61], [-0.01, 5.18, 40.23], [-5.87, 2.81, 40.06], [-1.95, 2.81, 40.06], [-3.91, 0.39, 39.95], [-0.01, 3.01, 39.53], [-2.42, 4.45, 39.05], [-5.4, 4.45, 39.05], [-2.41, 1.7, 38.47], [-5.44, 1.71, 38.47], [-0.0, 0.22, 38.02], [-3.91, 3.17, 37.59], [-5.86, 0.03, 37.48], [-1.96, 0.04, 37.48], [-0.0, 2.42, 37.36], [-3.91, 5.36, 36.94], [-1.51, 3.88, 36.48], [-6.28, 3.88, 36.49], [-1.51, 1.12, 35.9], [-6.28, 1.12, 35.9], [-3.91, 2.61, 35.44], [-0.0, 5.18, 35.02], [-5.86, 2.79, 34.91], [-1.96, 2.8, 34.91], [-3.91, 0.41, 34.79], [-0.01, 2.98, 34.37], [-2.4, 4.46, 33.91], [-5.44, 4.47, 33.91], [-2.41, 1.7, 33.33], [-5.44, 1.71, 33.32], [-0.0, 0.22, 32.87], [-3.91, 3.17, 32.45], [-5.86, 0.03, 32.33], [-1.96, 0.04, 32.33], [-0.0, 2.42, 32.22], [-3.91, 5.36, 31.79], [-1.51, 3.9, 31.34], [-6.3, 3.9, 31.34], [-1.51, 1.14, 30.75], [-6.3, 1.13, 30.75], [-3.91, 2.6, 30.29], [-0.01, 5.19, 29.86], [-5.86, 2.79, 29.77], [-1.95, 2.8, 29.77], [-3.91, 0.4, 29.62], [-0.0, 2.98, 29.21], [-2.35, 4.45, 28.77], [-5.46, 4.44, 28.77], [-2.39, 1.71, 28.19], [-5.43, 1.71, 28.19], [-0.0, 0.25, 27.67], [-3.91, 3.15, 27.26], [-5.84, 0.05, 27.2], [-1.97, 0.05, 27.2], [-0.0, 2.48, 27.06], [-3.9, 5.38, 26.83], [-1.64, 1.25, 25.69], [-6.17, 1.24, 25.69]], "largest_force_eV_per_A": 0.02}, "notes_on_the_results": {"warnings": ["SrTiO₃'s bare levels, and so the dipole, are those of its partly filled plane, and may be far from a real surface's. So may the line-up, where the crystals hardly bond.", "The joined cell has rearranged, moving an atom of O in YCrO₃ by 2.7 Å, and another search could end elsewhere."]}, "run_times": ["structure search with the learned potential PET-MAD and D3 (140 atoms): 306 s on 16 vCPUs (Intel Xeon).", "r²SCAN+rVV10 potentials and edges of a bulk crystal in our DFT code, 2 runs (5 to 20 atoms): 4 to 12 s each on 16 vCPUs (AMD EPYC).", "HSE06 band edges of a bulk crystal in our DFT code, 2 runs (5 to 20 atoms): 5 to 19 s each on 16 vCPUs (AMD EPYC, Intel Xeon).", "r²SCAN+rVV10 relaxation of a slab in our DFT code, 3 runs (70 to 140 atoms): 114 to 1,018 s each on 16 vCPUs (Intel Xeon).", "r²SCAN+rVV10 single point of a slab in our DFT code, 3 runs (70 to 140 atoms): 86 to 428 s each on 16 vCPUs (AMD EPYC, Intel Xeon)."]}